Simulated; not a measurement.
{"material": "I-4 BPO₄(100) on I4₁/amd HfSiO₄(101)", "family": "junctions of semiconductors and insulators", "design": {"substrate": "HfSiO4", "film": "BPO4", "fit": 1}, "method": "One abrupt interface between two stoichiometric slabs in vacuum, at 0 K, with the film strained to the substrate. Indices are on the axes of each space group's standard setting. Each crystal was relaxed beforehand in r²SCAN+rVV10 in VASP. The learned potential PET-MAD ranked its faces and endings, and with D3 chose the arrangement, and but for magnetic metals and some other magnets set the film's thinning and inner displacements and each slab's far face, which DFT holds as they are. r²SCAN+rVV10 in our DFT code (PAW, 480 eV, dipole correction) relaxed up to 6 Å on each side of the interface, and the same atoms of each slab alone, for up to three pairs of endings. The values are those of the pair with the highest work of separation less the cost of its two cuts, which is the potential's less what the bare slabs gain in DFT. Band edges are those of the unstrained bulk crystals in HSE06, plus any spin–orbit shift from r²SCAN in VASP, lined up by the atoms' potentials in each slab's middle, and followed to the interface along any field there.", "check_against_measurements": {"summary": "The valence offsets were compared with published measurements on 103 pairs, whatever face was measured, and the conduction offsets on 40, many of them derived from measured gaps. They were 0.91 and 0.93 eV off (root mean square). Half of the valence offsets were within 0.38 eV, but 19 missed by over 1 eV, and the worst by 3.9 eV. Sorted afterwards, those with a face that is said to be made neutral by a partly filled plane, or with a warning of a field, did no better than predicting no change, and those with a gap of over 6 eV were about 1.2 eV off. The work and the dipole are unchecked. About a fifth of the library was added after this comparison: most of its magnets, ordered alloys and semimetals, every crystal of over 24 atoms, and those with Pr, Nd or a noble gas.", "properties": {"valence offset": {"bar": "missed, with a mean error in a change of 0.92 eV, against a bar of 0.35 and 1.76 for predicting no change", "least_change_taken_as_resolved": "0.95 eV"}, "conduction offset": {"bar": "missed, with a mean error in a change of 0.70 eV, against a bar of 0.35 and 1.42 for predicting no change", "least_change_taken_as_resolved": "0.95 eV"}}}, "known_limit": "Our DFT code often warns that a k-mesh, which is shifted off Γ, lacks the crystal's symmetry. For 107 bulk crystals with that warning, the HSE06 gaps were within 0.1 eV of VASP's. Its effect on the slabs is untested.", "warnings": ["Nothing tests how far the two crystals would react in time, or whether this interface could be grown. Other faces, endings or oxygen contents can give very different values."], "caution": "Some of these results are doubtful; see the notes after them.", "substrate": {"formula": "HfSiO4", "space_group": "I4_1/amd", "lattice_lengths_A": [6.557, 6.557, 5.963], "face": "(101)", "cells_in_the_ending": 1, "outer_planes_before_relaxing": "Hf, O₃ at 0.4 Å, SiO at 1.1 Å, SiO at 2.2 Å", "on_the_relaxed_bare_face": "each element's outermost atom lies at a depth of 0.0 Å for O, 0.2 Å for Hf and 0.8 Å for Si", "hse06_gap_eV": 7.29, "r2scan_rvv10_gap_without_spin_orbit_coupling_eV": 6.06, "spin_orbit_coupling_included": true, "bare_ionisation_energy_eV": 7.26, "bare_electron_affinity_eV": -0.03}, "film": {"formula": "BPO4", "space_group": "I-4", "lattice_lengths_A": [4.308, 4.308, 6.648], "face": "(100)", "cells_in_the_ending": 1, "outer_planes_before_relaxing": "O, O at 0.5 Å, BP at 1.1 Å, O at 1.7 Å (the cut goes through a plane of O₂, and leaves it partly filled, with O)", "on_the_relaxed_bare_face": "each element's outermost atom lies at a depth of 0.0 Å for O, 1.0 Å for P and 1.5 Å for B", "note": "The lattice lengths are the unstrained crystal's, and the bare levels the strained film's.", "hse06_gap_eV": 9.64, "r2scan_rvv10_gap_without_spin_orbit_coupling_eV": 8.28, "spin_orbit_coupling_included": false, "bare_ionisation_energy_eV": 11.65, "bare_electron_affinity_eV": 2.01}, "fit": "2 cells of BPO₄(100) on 2 of HfSiO₄(101), with [001] along [010], in 58.1 Å² and 228 atoms; the film is strained by +2.9% and −1.4% in the plane and +0.7% along its normal", "values": {"valence_offset_eV": -4.87, "conduction_offset_eV": -2.52, "work_of_separation_J_per_m2": 0.37, "shortest_distance_across_A": 2.34, "interface_dipole_eV": -0.48, "alignment": "staggered (type II), with the lower conduction edge in BPO₄ and the higher valence edge in HfSiO₄"}, "standard_errors": {}, "definitions": {"valence_offset_eV": "The film's valence edge less the substrate's.", "conduction_offset_eV": "The film's conduction edge less the substrate's.", "work_of_separation_J_per_m2": "The energy to part the interface into two relaxed slabs, with the film still strained.", "shortest_distance_across_A": "The shortest distance between an atom of the substrate and one of the film.", "interface_dipole_eV": "How far joining raises the film's levels against the substrate's, from where a common vacuum level puts them."}, "search": ["the learned potential PET-MAD, with D3's dispersion, relaxed 32 placings, and has a work of separation of 0.63 J/m² for this one", "HfSiO₄ ends, before relaxing and in one cell of its face, in Hf, O₃ at 0.4 Å, SiO at 1.1 Å, SiO at 2.2 Å", "BPO₄ ends, before relaxing and in one cell of its face, in O, O at 0.5 Å, BP at 1.1 Å, O at 1.7 Å (the cut goes through a plane of O₂, and leaves it partly filled, with O)"], "other_endings": [], "bonding": "shortest distance across 2.34 Å (O–Hf, the film's atom first); contacts within 1.17 times their covalent radii and 0.7 Å of both atoms' shortest: O–Hf 5.2 per nm² at 2.34–2.81 Å", "structure": {"cell_A": [[-3.9, 5.271, 0.0], [-7.125, -5.271, 0.0], [0.0, 0.0, 56.0]], "symbols": "Hf O O O O Si Si O O O O Hf Hf O O O O Si Si O O O O Hf Hf O O O O Si Si O O O O Hf Hf O O O O Si Si O O O O Hf Hf O O O O Si Si O O O O Hf Hf O O O O Si Si O O O O Hf Hf O O O O Si Si O O O O Hf Hf O O O O Si Si O O O O Hf Hf O O O O Si Si O O O O Hf Hf O O O O Si Si O O O O Hf O O B P O O O O B P O O O O B P O O O O B P O O O O B P O O O O B P O O O O B P O O O O B P O O O O B P O O O O B P O O O O B P O O O O B P O O O O B P O O O O B P O O O O B P O O O O B P O O O O B P O O O O B P O O", "substrate_atoms": 120, "positions_from_the_learned_potential_A": [[-8.14, -1.94, 7.11], [-9.51, -0.5, 6.94], [-7.16, -3.67, 6.94], [-2.64, 2.13, 7.4], [-6.58, -0.79, 7.76], [-5.23, 0.2, 7.68], [-2.56, 2.19, 8.98], [-8.35, -2.1, 9.12], [-5.11, 0.3, 9.36], [-3.82, 2.77, 9.79], [-2.38, 0.81, 9.79], [-6.82, -0.97, 10.07], [-4.12, 1.03, 11.15], [-7.16, -2.73, 11.5], [-8.61, -0.78, 11.5], [-5.86, -0.26, 11.76], [-2.65, 2.11, 12.25], [-8.47, -2.19, 12.27], [-5.72, -0.15, 13.37], [-4.41, 0.81, 13.39], [-8.34, -2.09, 13.88], [-1.51, 0.39, 14.17], [-3.97, 3.71, 14.17], [-2.96, 1.89, 14.48], [-7.33, -1.35, 15.58], [-3.27, 0.15, 15.88], [-4.71, 2.1, 15.88], [-1.96, 2.63, 16.17], [-5.88, -0.27, 16.66], [-4.58, 0.69, 16.68], [-8.94, -2.54, 17.78], [-7.64, -1.57, 17.8], [-4.44, 0.8, 18.29], [-3.12, 3.28, 18.58], [-1.68, 1.33, 18.58], [-6.19, -0.5, 18.89], [-3.43, 1.54, 19.99], [-6.5, -2.24, 20.3], [-7.94, -0.29, 20.3], [-5.18, 0.24, 20.58], [-1.98, 2.61, 21.07], [-7.8, -1.69, 21.09], [-5.04, 0.35, 22.2], [-3.74, 1.31, 22.22], [-7.66, -1.59, 22.7], [-0.84, 0.9, 22.96], [-3.31, 4.19, 22.95], [-2.27, 2.39, 23.34], [-6.71, -0.83, 24.39], [-2.54, 0.64, 24.71], [-4.0, 2.57, 24.7], [-8.49, -1.99, 25.04], [-5.15, 0.2, 25.38], [-3.82, 1.19, 25.53], [-8.36, -1.91, 26.7], [-6.99, -0.98, 26.65], [-3.76, 1.21, 27.12], [-9.57, -1.27, 27.54], [-8.02, -3.35, 27.24], [-5.34, -0.07, 27.44], [-6.52, 3.33, 7.11], [-3.99, -0.5, 6.94], [-5.54, 1.6, 6.94], [-8.15, 2.13, 7.4], [-1.06, -0.79, 7.76], [-10.75, 0.2, 7.68], [-4.17, -3.08, 8.98], [-2.84, -2.1, 9.12], [-6.72, -4.97, 9.36], [-5.44, -2.5, 9.79], [-7.89, 0.81, 9.79], [-1.31, -0.97, 10.07], [-5.74, -4.24, 11.15], [-5.55, 2.54, 11.5], [-3.1, -0.78, 11.5], [-0.35, -0.26, 11.76], [-8.17, 2.11, 12.25], [-2.96, -2.19, 12.27], [-4.11, 5.12, 13.37], [-6.03, -4.46, 13.39], [-2.82, -2.09, 13.88], [-7.02, 0.39, 14.17], [-5.58, -1.56, 14.17], [-4.58, -3.38, 14.48], [-1.82, -1.35, 15.58], [-8.78, 0.15, 15.88], [-6.33, -3.17, 15.88], [-3.57, -2.64, 16.17], [-4.27, 5.0, 16.66], [-6.19, -4.58, 16.68], [-3.43, -2.54, 17.78], [-2.13, -1.57, 17.8], [-6.05, -4.47, 18.29], [-4.74, -1.99, 18.58], [-7.19, 1.33, 18.58], [-0.68, -0.5, 18.89], [-5.04, -3.73, 19.99], [-4.88, 3.03, 20.3], [-2.43, -0.29, 20.3], [-6.8, -5.03, 20.58], [-7.49, 2.61, 21.07], [-2.29, -1.69, 21.09], [-6.66, -4.92, 22.2], [-5.35, -3.96, 22.22], [-2.16, -1.59, 22.71], [-6.36, 0.89, 22.96], [-4.91, -1.06, 22.96], [-3.89, -2.86, 23.34], [-5.04, 4.38, 24.41], [-8.1, 0.71, 24.69], [-5.66, -2.62, 24.69], [-6.72, 3.05, 25.08], [-6.79, -5.02, 25.34], [-5.49, -4.01, 25.5], [-6.56, 3.11, 26.74], [-5.25, 4.14, 26.66], [-5.41, -3.94, 27.08], [-3.92, -1.44, 27.4], [-6.3, 1.74, 27.55], [-7.09, -5.08, 27.44], [-2.64, 0.07, 49.06], [-4.06, 5.12, 48.43], [-10.12, -0.14, 47.57], [-1.68, -0.24, 48.02], [-5.68, 3.52, 47.44], [-9.91, -1.28, 46.81], [-1.64, 0.63, 46.72], [-3.96, 0.98, 46.29], [-2.6, 0.96, 45.72], [-8.91, -1.66, 45.68], [-2.25, 2.27, 45.13], [-2.63, -0.03, 44.62], [-5.38, 2.0, 44.54], [-4.12, 4.93, 44.1], [-9.92, -0.34, 43.49], [-1.64, -0.35, 43.5], [-5.97, 3.58, 42.9], [-9.92, -1.36, 42.44], [-1.64, 0.68, 42.37], [-3.95, 0.99, 41.93], [-2.61, 0.97, 41.32], [-8.92, -1.67, 41.33], [-2.24, 2.26, 40.73], [-2.63, -0.04, 40.27], [-5.37, 2.0, 40.2], [-4.12, 4.95, 39.76], [-9.91, -0.34, 39.16], [-1.63, -0.36, 39.16], [-5.97, 3.58, 38.56], [-9.92, -1.36, 38.11], [-1.64, 0.68, 38.03], [-3.95, 0.99, 37.59], [-2.61, 0.97, 36.99], [-8.92, -1.67, 36.99], [-2.24, 2.26, 36.39], [-2.63, -0.04, 35.94], [-5.37, 2.0, 35.86], [-4.12, 4.95, 35.42], [-9.9, -0.33, 34.84], [-1.63, -0.35, 34.82], [-5.95, 3.57, 34.21], [-9.92, -1.34, 33.76], [-1.65, 0.68, 33.67], [-3.95, 1.03, 33.1], [-2.57, 1.0, 32.58], [-8.9, -1.66, 32.68], [-2.16, 2.3, 32.02], [-2.52, 0.03, 31.5], [-5.54, 1.91, 31.43], [-4.07, 4.56, 31.05], [-9.98, -0.1, 30.82], [-1.58, -0.4, 30.36], [-6.11, 3.53, 29.9], [-1.35, 0.44, 29.19], [-6.2, -2.57, 49.06], [-7.62, 2.48, 48.43], [-6.55, 2.49, 47.57], [-5.25, -2.88, 48.02], [-9.25, 0.89, 47.44], [-6.35, 1.35, 46.81], [-5.21, -2.01, 46.72], [-7.52, -1.66, 46.29], [-6.17, -1.68, 45.72], [-5.35, 0.98, 45.68], [-5.81, -0.37, 45.13], [-6.19, -2.66, 44.62], [-8.94, -0.63, 44.54], [-7.69, 2.3, 44.1], [-6.35, 2.29, 43.49], [-5.2, -2.99, 43.5], [-9.54, 0.94, 42.9], [-6.36, 1.28, 42.44], [-5.2, -1.96, 42.37], [-7.51, -1.64, 41.93], [-6.17, -1.66, 41.32], [-5.36, 0.96, 41.33], [-5.8, -0.37, 40.73], [-6.19, -2.68, 40.27], [-8.93, -0.64, 40.2], [-7.68, 2.31, 39.76], [-6.34, 2.29, 39.16], [-5.19, -2.99, 39.16], [-9.54, 0.94, 38.56], [-6.36, 1.28, 38.11], [-5.2, -1.96, 38.03], [-7.51, -1.64, 37.59], [-6.17, -1.66, 36.99], [-5.36, 0.96, 36.99], [-5.8, -0.37, 36.39], [-6.19, -2.68, 35.94], [-8.93, -0.64, 35.86], [-7.68, 2.31, 35.42], [-6.33, 2.3, 34.84], [-5.19, -2.99, 34.84], [-9.51, 0.94, 34.22], [-6.34, 1.28, 33.76], [-5.18, -1.95, 33.71], [-7.5, -1.62, 33.26], [-6.15, -1.7, 32.66], [-5.39, 0.93, 32.62], [-5.77, -0.43, 32.04], [-6.16, -2.74, 31.67], [-8.91, -0.57, 31.53], [-7.82, 2.08, 30.72], [-6.53, 2.49, 30.66], [-5.43, -2.87, 30.3], [-5.92, -4.34, 29.92], [-5.67, -1.77, 29.37]], "relaxed_positions_A": [[-8.14, -1.94, 7.11], [-9.51, -0.5, 6.94], [-7.16, -3.67, 6.94], [-2.64, 2.13, 7.4], [-6.58, -0.79, 7.76], [-5.23, 0.2, 7.68], [-2.56, 2.19, 8.98], [-8.35, -2.1, 9.12], [-5.11, 0.3, 9.36], [-3.82, 2.77, 9.79], [-2.38, 0.81, 9.79], [-6.82, -0.97, 10.07], [-4.12, 1.03, 11.15], [-7.16, -2.73, 11.5], [-8.61, -0.78, 11.5], [-5.86, -0.26, 11.76], [-2.65, 2.11, 12.25], [-8.47, -2.19, 12.27], [-5.72, -0.15, 13.37], [-4.41, 0.81, 13.39], [-8.34, -2.09, 13.88], [-1.51, 0.39, 14.17], [-3.97, 3.71, 14.17], [-2.96, 1.89, 14.48], [-7.33, -1.35, 15.58], [-3.27, 0.15, 15.88], [-4.71, 2.1, 15.88], [-1.96, 2.63, 16.17], [-5.88, -0.27, 16.66], [-4.58, 0.69, 16.68], [-8.94, -2.54, 17.78], [-7.64, -1.57, 17.8], [-4.44, 0.8, 18.29], [-3.12, 3.28, 18.58], [-1.68, 1.33, 18.58], [-6.19, -0.5, 18.89], [-3.43, 1.54, 19.99], [-6.5, -2.24, 20.3], [-7.94, -0.29, 20.3], [-5.18, 0.24, 20.58], [-1.98, 2.61, 21.07], [-7.8, -1.69, 21.09], [-5.04, 0.35, 22.2], [-3.74, 1.31, 22.22], [-7.67, -1.59, 22.71], [-0.84, 0.89, 22.97], [-3.31, 4.2, 22.97], [-2.28, 2.39, 23.31], [-6.72, -0.83, 24.38], [-2.54, 0.64, 24.71], [-4.01, 2.58, 24.69], [-8.51, -2.0, 25.07], [-5.15, 0.22, 25.37], [-3.82, 1.21, 25.52], [-8.37, -1.9, 26.73], [-7.0, -0.96, 26.66], [-3.77, 1.25, 27.1], [-9.57, -1.24, 27.61], [-8.02, -3.32, 27.32], [-5.35, -0.03, 27.38], [-6.52, 3.33, 7.11], [-3.99, -0.5, 6.94], [-5.54, 1.6, 6.94], [-8.15, 2.13, 7.4], [-1.06, -0.79, 7.76], [-10.75, 0.2, 7.68], [-4.17, -3.08, 8.98], [-2.84, -2.1, 9.12], [-6.72, -4.97, 9.36], [-5.44, -2.5, 9.79], [-7.89, 0.81, 9.79], [-1.31, -0.97, 10.07], [-5.74, -4.24, 11.15], [-5.55, 2.54, 11.5], [-3.1, -0.78, 11.5], [-0.35, -0.26, 11.76], [-8.17, 2.11, 12.25], [-2.96, -2.19, 12.27], [-4.11, 5.12, 13.37], [-6.03, -4.46, 13.39], [-2.82, -2.09, 13.88], [-7.02, 0.39, 14.17], [-5.58, -1.56, 14.17], [-4.58, -3.38, 14.48], [-1.82, -1.35, 15.58], [-8.78, 0.15, 15.88], [-6.33, -3.17, 15.88], [-3.57, -2.64, 16.17], [-4.27, 5.0, 16.66], [-6.19, -4.58, 16.68], [-3.43, -2.54, 17.78], [-2.13, -1.57, 17.8], [-6.05, -4.47, 18.29], [-4.74, -1.99, 18.58], [-7.19, 1.33, 18.58], [-0.68, -0.5, 18.89], [-5.04, -3.73, 19.99], [-4.88, 3.03, 20.3], [-2.43, -0.29, 20.3], [-6.8, -5.03, 20.58], [-7.49, 2.61, 21.07], [-2.29, -1.69, 21.09], [-6.66, -4.92, 22.2], [-5.35, -3.96, 22.22], [-2.16, -1.6, 22.72], [-6.36, 0.89, 22.98], [-4.91, -1.06, 22.97], [-3.9, -2.87, 23.32], [-5.06, 4.37, 24.39], [-8.11, 0.71, 24.68], [-5.67, -2.61, 24.69], [-6.75, 3.04, 25.12], [-6.8, -5.0, 25.36], [-5.49, -4.0, 25.5], [-6.59, 3.13, 26.78], [-5.27, 4.14, 26.71], [-5.41, -3.92, 27.08], [-3.92, -1.4, 27.48], [-6.32, 1.76, 27.64], [-7.1, -5.06, 27.4], [-2.61, -0.04, 49.03], [-4.03, 5.0, 48.39], [-10.09, -0.25, 47.54], [-1.66, -0.35, 47.99], [-5.66, 3.41, 47.4], [-9.88, -1.4, 46.78], [-1.62, 0.51, 46.69], [-3.93, 0.87, 46.26], [-2.58, 0.84, 45.68], [-8.88, -1.77, 45.64], [-2.22, 2.15, 45.09], [-2.6, -0.14, 44.59], [-5.35, 1.89, 44.51], [-4.1, 4.82, 44.07], [-9.89, -0.46, 43.46], [-1.61, -0.46, 43.47], [-5.95, 3.47, 42.86], [-9.89, -1.47, 42.41], [-1.61, 0.57, 42.34], [-3.92, 0.88, 41.89], [-2.58, 0.86, 41.29], [-8.89, -1.79, 41.29], [-2.21, 2.15, 40.69], [-2.6, -0.15, 40.24], [-5.34, 1.88, 40.17], [-4.09, 4.83, 39.72], [-9.88, -0.46, 39.12], [-1.6, -0.47, 39.12], [-5.95, 3.47, 38.52], [-9.89, -1.47, 38.07], [-1.61, 0.57, 38.0], [-3.92, 0.88, 37.56], [-2.58, 0.86, 36.95], [-8.89, -1.79, 36.95], [-2.21, 2.15, 36.35], [-2.6, -0.15, 35.9], [-5.34, 1.88, 35.83], [-4.09, 4.83, 35.39], [-9.87, -0.45, 34.78], [-1.6, -0.45, 34.77], [-5.92, 3.47, 34.18], [-9.88, -1.45, 33.72], [-1.64, 0.6, 33.66], [-3.94, 0.94, 33.07], [-2.56, 0.89, 32.54], [-8.88, -1.77, 32.61], [-2.16, 2.18, 31.98], [-2.5, -0.13, 31.53], [-5.53, 1.8, 31.36], [-4.06, 4.41, 31.0], [-9.98, -0.24, 30.74], [-1.58, -0.49, 30.34], [-6.12, 3.45, 29.86], [-1.38, 0.45, 29.25], [-6.17, -2.68, 49.03], [-7.59, 2.37, 48.39], [-6.53, 2.38, 47.54], [-5.22, -2.99, 47.99], [-9.22, 0.78, 47.4], [-6.32, 1.24, 46.78], [-5.18, -2.12, 46.69], [-7.49, -1.77, 46.26], [-6.14, -1.79, 45.68], [-5.32, 0.86, 45.64], [-5.78, -0.48, 45.09], [-6.16, -2.78, 44.59], [-8.91, -0.75, 44.51], [-7.66, 2.18, 44.07], [-6.33, 2.18, 43.46], [-5.17, -3.1, 43.47], [-9.51, 0.83, 42.86], [-6.33, 1.16, 42.41], [-5.17, -2.07, 42.34], [-7.48, -1.76, 41.89], [-6.15, -1.77, 41.29], [-5.33, 0.85, 41.29], [-5.78, -0.49, 40.69], [-6.16, -2.79, 40.24], [-8.9, -0.75, 40.17], [-7.65, 2.2, 39.72], [-6.32, 2.18, 39.12], [-5.16, -3.1, 39.12], [-9.51, 0.83, 38.52], [-6.33, 1.16, 38.07], [-5.17, -2.07, 38.0], [-7.48, -1.76, 37.56], [-6.15, -1.77, 36.95], [-5.33, 0.85, 36.95], [-5.78, -0.49, 36.35], [-6.16, -2.79, 35.9], [-8.9, -0.75, 35.83], [-7.65, 2.2, 35.39], [-6.31, 2.19, 34.78], [-5.16, -3.09, 34.79], [-9.48, 0.83, 34.18], [-6.32, 1.18, 33.7], [-5.16, -2.03, 33.69], [-7.48, -1.74, 33.21], [-6.12, -1.81, 32.61], [-5.38, 0.83, 32.55], [-5.76, -0.54, 32.0], [-6.09, -2.89, 31.68], [-8.9, -0.69, 31.48], [-7.79, 1.92, 30.65], [-6.52, 2.37, 30.56], [-5.41, -3.0, 30.26], [-5.93, -4.46, 29.88], [-5.69, -1.87, 29.41]], "largest_force_eV_per_A": 0.056}, "notes_on_the_results": {"warnings": ["BPO₄'s bare levels, and so the dipole, are those of its partly filled plane, and may be far from a real surface's. So may the line-up, where the crystals hardly bond."]}, "run_times": ["structure search with the learned potential PET-MAD and D3 (228 atoms): 1,036 s on 16 vCPUs (AMD EPYC).", "r²SCAN+rVV10 potentials and edges of a bulk crystal in our DFT code, 2 runs (6 to 12 atoms): 7 s each on 16 vCPUs (AMD EPYC).", "HSE06 band edges of a bulk crystal in our DFT code, 2 runs (6 to 12 atoms): 7 to 29 s each on 16 vCPUs (AMD EPYC, Intel Xeon).", "r²SCAN+rVV10 relaxation of a slab in our DFT code, 3 runs (108 to 228 atoms): 78 to 1,314 s each on 16 vCPUs (AMD EPYC, Intel Xeon).", "r²SCAN+rVV10 single point of a slab in our DFT code, 3 runs (108 to 228 atoms): 81 to 435 s each on 16 vCPUs (AMD EPYC)."]}